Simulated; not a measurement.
{"formula": "Sr3Ge5", "space_group": "P-62m", "property": "orbital make-up of the electronic states", "method": {"name": "r²SCAN, with Löwdin's projections of the states", "program": "our DFT code", "known_error": "In our tests on 61 crystals, our DFT code and VASP agreed within 0.05 eV on a centre and 1 point on a share nine times in ten, but another choice of orbitals often changes a share by 10 to 60% of itself, and typically moves a centre by 0.1 eV, or by 0.3 for an early metal's d and 0.7 for a metal's p."}, "notes": ["Our DFT code projects the states on free atoms' orbitals, made orthogonal by Löwdin's method, and our own script averages over energy, so counts and shares are approximate.", "A shell's centre is the mean energy of the middle 80% of its filled states, over all its element's atoms, and its marks are the means around their 10% and 90% points. Its count includes its share of the bonds, so a formally empty shell has one too.", "Energies are from the Fermi level, and states are counted down to −17 eV. A shell may have gaps between its marks, so its centre is a mean and needn't be a level. Weight in a distant band can pull a mark far out, and the centre too.", "Densities of states are of both spins, and are converged to about 5%, except beside narrow peaks and in dips. Those at the Fermi level are averaged over about 0.1 eV, so beside a steep edge they take in its tail.", "The rest of the states lies in shells that aren't named, such as most elements' outer s, or in no orbital, as between the atoms. Most metals' empty p shells aren't projected on, so their neighbours' counts and shares take in part of that weight.", "The empty d shell of Sr is projected on for the shares, and not for the counts.", "The d shell of Sr is wide enough to take in part of the neighbours' states, so its weight at the Fermi level can be too high."], "caution": "The crystal's structure or ground state is in some doubt; see the notes after the results.", "structure": {"cell": {"a": 7.354, "c": 4.589}, "sites": [["Sr", "3f", 0.3365, 0, 0], ["Ge", "2d", "1/3", "2/3", 0.5], ["Ge", "3g", 0.6822, 0, 0.5]], "relaxed_in": "r²SCAN", "starting_structure": "a guess, made by putting other elements into another crystal's structure, and relaxing or resizing it with learned potentials"}, "values": {"filled_shells": {"Ge 4s": {"electrons_per_atom": 1.5, "centre_eV": -8.58, "lower_mark_eV": -11.1, "upper_mark_eV": -3.9}, "Ge 4p": {"electrons_per_atom": 3.2, "centre_eV": -2.71, "lower_mark_eV": -7.3, "upper_mark_eV": -0.9}}, "states_at_the_fermi_level_per_eV_per_atom": 0.36, "mean_states_per_eV_per_atom_in_ranges_from_the_fermi_level": {"−1.5 to 0 eV": 0.37, "−0.3 to 0 eV": 0.3, "0 to 0.3 eV": 0.32, "0 to 1.5 eV": 0.44}, "shares_at_the_fermi_level_percent": {"Ge 4p": 49, "Sr 4d": 43, "Ge 4s": 3, "the rest": 5}, "states_at_the_fermi_level_per_eV_per_atom_of_its_element": {"Sr 4d": 0.41, "Ge 4s": 0.019, "Ge 4p": 0.28}}, "ground_state": {"method": "r²SCAN", "program": "our DFT code", "energy_above_hull_meV_per_atom": 18, "magnetic_order": "none"}, "notes_on_the_results": {"notes": ["Within 1.5 eV of the Fermi level the density of states, per eV and atom and averaged over about 0.1 eV, is highest (0.67) at +1.10 eV. Within 1.5 eV of the Fermi level it is lowest (0.16) at −0.45 eV.", "The remaining notes are on the crystal's structure and ground state.", "Learned potentials relaxed some other structures of this formula and put them higher, and DFT didn't calculate them, so one may still be lower."]}, "run_times": {"this_property": ["Our DFT code, r²SCAN single point with density of states, 2 runs (8 atoms, 288 k-points, 1,694-point k-mesh for the density of states): 19 to 25 s each on 16 vCPUs (AMD EPYC).", "Of these, the runs added for the analysis of the shells (methods run: r²SCAN) used 6.7 vCPU-minutes.", "Of these, the runs added for the analysis of the Fermi level (methods run: r²SCAN) used 5.1 vCPU-minutes.", "A calculation may also rest on runs that weren't added for it."]}}